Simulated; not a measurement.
{"series": "Selective deposition: each precursor on a layer of pyrrole on bare TiN(100)", "what_changes": "the precursor", "about": "These values are gathered from the members' own records, and the series may have further members that aren't given here. A pair of members is compared in the methods that have both. The methods disagree on it if two put it in opposite orders, each by more than any stated margin, and it's otherwise too close to tell if one is within that margin. Signs are counted likewise. A percentage is null where the mean size is within the margin. Agreement between methods doesn't show that they're right.", "quantities": [{"quantity": "the whole precursor's adsorption energy on the full layer, in eV", "methods_and_checks": ["Plane-wave PAW DFT on slabs in the DFT code. Learned potentials proposed the structures, r²SCAN+rVV10 converged them, and any other method is a single point on those. Energies have no zero-point terms. Each member has the fastest of its searched reactions, by transition-state theory at 250 °C and 10 Pa, so the sort can change along the series. A product can fall back until its by-product leaves, or until a further step uses it up, which is assumed to take a second. An H atom that splits off an arriving molecule on a metal is assumed not to return. The layer is one packing in a small periodic cell, on an ideal slab, and a missing molecule repeats in every cell. A real layer has a range of gaps, and boundaries and dirt, and can spread aside to make room. A co-reactant can also change it, as by hydrolysing a silane's remaining ligands. So these numbers don't say whether a real film grows. No barrier in a layer has been checked against a measurement. Forty cases on layers were searched again, from another seed and with twice the effort. In r²SCAN+rVV10, 76 bound states moved by 0.06 eV on average (5% of the binding), and three were lower by 0.2 to 0.9 eV. 126 reactions' tops moved by 0.15 eV (13% of their mean distance from the gas's level): 12 were lower by 0.2 to 1.3 eV, and 14 higher by 0.2 to 1.0. So the fastest rate at 250 °C moved over a hundredfold on 17 of 75 faces. Both searches share their potentials and their rules for sites, and can miss the same path. These are calculated steps on ideal slabs, and no forecast of whether or where a film grows, even where the methods agree. A rule that we built on such steps called 22 of 50 published cases of selective deposition rightly (44%), where always saying “no selectivity” gets 25."], "members": [{"member": "Mo(CO)₆ [hexacarbonylmolybdenum]", "r²SCAN+rVV10": -0.67, "rev-vdW-DF2": -0.33, "optB88-vdW": -0.71}, {"member": "MoO₂Cl₂ [dichlorodioxomolybdenum]", "r²SCAN+rVV10": -2.4, "rev-vdW-DF2": -1.62, "optB88-vdW": -1.97}, {"member": "RuO₄ [ruthenium tetroxide]", "r²SCAN+rVV10": -5.48, "rev-vdW-DF2": -4.41, "optB88-vdW": -4.89}]}, {"quantity": "the energy of the fastest reaction's top on the full layer, from the reactants, in eV"}, {"quantity": "the whole precursor's adsorption energy on the layer with one molecule missing, in eV", "methods_and_checks": ["Plane-wave PAW DFT on slabs in the DFT code. Learned potentials proposed the structures, r²SCAN+rVV10 converged them, and any other method is a single point on those. Energies have no zero-point terms. Each member has the fastest of its searched reactions, by transition-state theory at 250 °C and 10 Pa, so the sort can change along the series. A product can fall back until its by-product leaves, or until a further step uses it up, which is assumed to take a second. An H atom that splits off an arriving molecule on a metal is assumed not to return. The layer is one packing in a small periodic cell, on an ideal slab, and a missing molecule repeats in every cell. A real layer has a range of gaps, and boundaries and dirt, and can spread aside to make room. A co-reactant can also change it, as by hydrolysing a silane's remaining ligands. So these numbers don't say whether a real film grows. No barrier in a layer has been checked against a measurement. Forty cases on layers were searched again, from another seed and with twice the effort. In r²SCAN+rVV10, 76 bound states moved by 0.06 eV on average (5% of the binding), and three were lower by 0.2 to 0.9 eV. 126 reactions' tops moved by 0.15 eV (13% of their mean distance from the gas's level): 12 were lower by 0.2 to 1.3 eV, and 14 higher by 0.2 to 1.0. So the fastest rate at 250 °C moved over a hundredfold on 17 of 75 faces. Both searches share their potentials and their rules for sites, and can miss the same path. These are calculated steps on ideal slabs, and no forecast of whether or where a film grows, even where the methods agree. A rule that we built on such steps called 22 of 50 published cases of selective deposition rightly (44%), where always saying “no selectivity” gets 25."], "members": [{"member": "Mo(CO)₆ [hexacarbonylmolybdenum]", "r²SCAN+rVV10": -1.18, "rev-vdW-DF2": -0.88, "optB88-vdW": -1.21}, {"member": "MoO₂Cl₂ [dichlorodioxomolybdenum]", "r²SCAN+rVV10": -3.75, "rev-vdW-DF2": -3.08, "optB88-vdW": -3.32}, {"member": "RuO₄ [ruthenium tetroxide]", "note": "No sound bound state of the whole precursor was found."}]}, {"quantity": "the energy of the fastest reaction's top on the layer with one molecule missing, from the reactants, in eV"}]}